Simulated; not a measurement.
{"series": "Adsorption of the hydrides of C, N, O and F on Ir(111), with a quarter layer of O in fcc hollows (2×2)", "what_changes": "the element", "about": "These values are gathered from the members' own records, and the series may have further members that aren't given here. A pair of members is compared in the methods that have both. The methods disagree on it if two put it in opposite orders, each by more than any stated margin, and it's otherwise too close to tell if one is within that margin. Signs are counted likewise. A percentage is null where the mean size is within the margin. Agreement between methods doesn't show that they're right.", "quantities": [{"quantity": "adsorption energy, in eV", "methods_and_checks": ["Plane-wave PAW DFT, with one adsorbate in a periodic slab's cell. A learned potential proposed the poses, r²SCAN+rVV10 relaxed the best, and the other functionals took its lowest structure, which they relaxed again on metals and left as it was elsewhere, so another form may be lower in them. Each value is for the lowest structure found in which the adsorbate stays whole, counted from the clean slab and the free adsorbate, and is negative for binding. A member that reacted in every start, or in effect in its lowest structure, is missing. Reactions weren't searched for and no barrier was calculated, so a member with no remark on a lower product may be only metastable too. Members can also differ in their cell, as each one's coverage shows, and unlike surfaces in their slab's thickness and in how fully they're ended."], "members": [{"member": "CH4", "note": "1.0 per nm²; H partly bonded to the surface's Ir at 2.20 Å; its class is unchecked against measurements", "r²SCAN+rVV10": -0.28, "rev-vdW-DF2": -0.21, "vdW-DF2": -0.18}, {"member": "NH3", "note": "1.0 per nm²; N bonded to the surface's Ir at 2.13 Å; its class is unchecked against measurements", "r²SCAN+rVV10": -1.74, "rev-vdW-DF2": -1.57, "vdW-DF2": -1.16, "RPBE": -0.97}, {"member": "H2O", "note": "1.0 per nm²; O bonded to the surface's Ir at 2.23 Å; its class is unchecked against measurements", "r²SCAN+rVV10": -0.9, "rev-vdW-DF2": -0.72, "vdW-DF2": -0.49, "RPBE": -0.25}, {"member": "HF", "note": "1.0 per nm²; F partly bonded to the surface's Ir at 2.57 Å, hydrogen-bonded; the search also met a lower product of a reaction, at -0.53 eV in r²SCAN+rVV10; its class is unchecked against measurements", "r²SCAN+rVV10": -0.39, "rev-vdW-DF2": -0.26, "vdW-DF2": -0.27}], "agreement": {"margin": 0.05, "all methods": {"on_each_member's_sign": {"agree": 4, "disagree": 0}, "on_each_pair's_order": {"agree": 5, "disagree": 0, "too_close_to_tell": 1}}, "rev-vdW-DF2 against r²SCAN+rVV10": {"on_each_member's_sign": {"agree": 4, "disagree": 0}, "on_each_pair's_order": {"agree": 5, "disagree": 0, "too_close_to_tell": 1}, "mean_difference": 0.138, "mean_absolute_difference_as_percent_of_the_mean_size": 16.6, "mean_absolute_difference_in_changes_between_members_as_percent_of_their_mean_size": 7.6}, "vdW-DF2 against r²SCAN+rVV10": {"on_each_member's_sign": {"agree": 4, "disagree": 0}, "on_each_pair's_order": {"agree": 6, "disagree": 0}, "mean_difference": 0.303, "mean_absolute_difference_as_percent_of_the_mean_size": 36.6, "mean_absolute_difference_in_changes_between_members_as_percent_of_their_mean_size": 35.4}, "RPBE against r²SCAN+rVV10": {"on_each_member's_sign": {"agree": 2, "disagree": 0}, "on_each_pair's_order": {"agree": 1, "disagree": 0}, "mean_difference": 0.71, "mean_absolute_difference_as_percent_of_the_mean_size": 53.8, "mean_absolute_difference_in_changes_between_members_as_percent_of_their_mean_size": 14.3}}}]}